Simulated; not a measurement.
{"material": "amorphous Ge₃₅Si₁₃Sb₁₁Se₂₉.₅Te₁₁.₅", "family": "chalcogenide glasses", "design": {"Ge": 35, "As": 0, "Sb": 11, "Si": 13, "Ga": 0, "chalcogens": {"Se": 72, "Te": 28}}, "nominal_atomic_percent": {"Ge": 35, "Si": 13, "Sb": 11, "Se": 29.52, "Te": 11.48}, "method": "One small cell of this glass, which a learned potential quenched from the melt. r²SCAN-D3 in the DFT code relaxed the atoms without spin, in a cell whose volume the potential had set, and HSE06 was run on the result. A gap lies between a cell's highest filled and lowest empty levels at Γ. The gap without tail states leaves about four orbitals per hundred atoms out of each band. The formation energy is from the elements' crystals, with no correction. The quench is many orders of magnitude faster than any real melt's, and the glass has no hydrogen or pores, so a deposited film may be denser or lighter. This composition may crystallise or unmix when it is really melted. In tests r²SCAN-D3 lowered the potential's resting cells by 20 to 75 meV/atom, so the potential's structures are approximate.", "check_against_measurements": "None of these values has been checked against measurements.", "atoms_in_the_cell": {"Ge": 27, "Sb": 8, "Se": 23, "Si": 10, "Te": 9}, "shows_crystalline_order": false, "formation_energy_ev_per_atom": -0.049, "r2scan_gap_ev": 0.564, "r2scan_gap_without_tail_states_ev": 1.104, "hse06_gap_ev": 0.836, "hse06_gap_without_tail_states_ev": 1.433, "relaxation": {"converged": true, "steps": 22, "energy_change_ev": -3.529, "largest_force_left_ev_per_angstrom": 0.043}, "structure_from_the_learned_potential": {"cubic_cell_side_angstrom": 13.102, "positions_angstrom": {"Ge": [[8.082, 0.907, 3.596], [1.216, 10.493, 11.052], [2.694, 11.351, 7.594], [9.605, 8.165, 1.324], [9.939, 4.053, 2.968], [1.763, 3.26, 11.823], [4.578, 4.412, 1.142], [2.475, 4.933, 2.427], [7.712, 4.844, 3.654], [2.774, 5.364, 10.894], [0.056, 1.719, 2.123], [1.379, 0.669, 3.89], [12.918, 7.114, 12.504], [6.421, 5.875, 1.859], [13.07, 10.767, 1.486], [9.519, 2.065, 12.366], [6.782, 9.559, 6.39], [2.408, 4.126, 4.846], [5.973, 3.795, 12.015], [7.343, 11.788, 0.88], [5.682, 0.014, 8.953], [0.247, 11.515, 3.923], [11.671, 9.062, 0.228], [12.075, 4.899, 0.005], [1.946, 7.765, 0.465], [12.637, 3.92, 10.874], [0.874, 3.716, 1.016]], "Sb": [[10.886, 1.646, 3.623], [12.695, 13.084, 0.167], [6.613, 7.4, 9.673], [11.05, 11.534, 5.385], [12.628, 10.07, 7.328], [0.438, 6.452, 9.958], [7.454, 9.232, 0.12], [5.86, 8.418, 2.371]], "Se": [[7.248, 1.816, 5.692], [1.263, 5.777, 6.187], [6.952, 11.891, 3.245], [11.571, 7.547, 6.783], [1.215, 2.056, 5.949], [3.857, 6.883, 12.471], [1.244, 12.828, 10.28], [8.787, 6.142, 8.884], [8.772, 9.751, 7.767], [2.108, 7.269, 2.765], [4.526, 4.387, 6.044], [3.938, 1.67, 9.122], [11.017, 4.027, 6.895], [5.397, 7.917, 7.426], [7.629, 1.394, 9.182], [2.163, 10.231, 0.329], [8.15, 6.661, 5.341], [5.753, 11.426, 10.631], [7.052, 2.088, 1.674], [9.735, 9.39, 3.455], [3.956, 0.551, 12.932], [11.091, 2.061, 10.521], [11.664, 5.688, 3.464]], "Si": [[9.893, 4.107, 0.558], [11.978, 2.193, 5.932], [5.058, 2.621, 2.74], [6.079, 13.004, 12.271], [9.325, 7.602, 7.266], [7.29, 1.785, 11.443], [12.175, 5.55, 5.672], [7.691, 8.692, 4.252], [2.802, 1.218, 11.056], [6.05, 3.447, 4.669]], "Te": [[5.143, 4.894, 9.674], [11.669, 10.166, 10.957], [9.846, 12.919, 0.672], [3.918, 0.475, 3.46], [5.357, 11.807, 6.669], [1.685, 9.843, 5.426], [8.004, 5.58, 12.74], [11.324, 0.343, 7.493], [2.654, 9.184, 9.319]]}}, "structure_relaxed_by_dft": {"cubic_cell_side_angstrom": 13.102, "positions_angstrom": {"Ge": [[8.349, 0.687, 4.24], [0.97, 10.582, 10.65], [1.655, 11.35, 7.074], [9.741, 8.166, 1.441], [10.073, 4.223, 3.177], [1.668, 3.101, 11.825], [4.728, 4.354, 1.306], [2.645, 5.093, 2.435], [7.84, 4.901, 3.939], [2.698, 5.248, 10.831], [0.204, 1.794, 2.251], [1.477, 0.554, 3.908], [12.749, 7.148, 12.309], [6.616, 5.86, 2.008], [0.208, 10.905, 1.127], [9.521, 2.072, 12.606], [6.736, 9.648, 6.43], [2.46, 3.967, 4.857], [5.982, 3.816, 12.172], [7.529, 11.832, 0.915], [5.864, 13.008, 9.17], [0.638, 11.227, 3.605], [11.632, 9.233, 0.115], [12.142, 4.922, 0.104], [1.85, 7.733, 0.095], [12.57, 3.949, 11.008], [1.018, 3.805, 1.076]], "Sb": [[11.005, 1.776, 3.62], [13.079, 0.28, 0.121], [6.542, 7.384, 9.417], [11.208, 11.666, 4.374], [11.958, 11.001, 7.011], [0.338, 6.294, 9.775], [7.614, 9.237, 0.163], [5.899, 8.43, 2.28]], "Se": [[7.311, 2.052, 6.041], [1.409, 5.87, 6.102], [6.759, 11.641, 3.266], [11.506, 7.471, 6.954], [1.04, 1.417, 6.18], [3.796, 6.978, 12.095], [1.062, 12.895, 10.024], [8.532, 5.753, 8.765], [8.652, 9.321, 7.85], [2.074, 7.456, 2.415], [4.553, 4.686, 6.028], [4.106, 1.54, 9.438], [11.271, 3.939, 7.009], [5.253, 7.929, 7.233], [7.716, 1.391, 9.528], [2.129, 10.204, 12.856], [8.071, 6.914, 5.215], [5.96, 11.382, 10.87], [7.351, 1.87, 2.193], [9.872, 9.301, 3.726], [3.655, 0.291, 0.015], [10.8, 2.392, 10.561], [11.869, 5.768, 3.575]], "Si": [[9.987, 4.134, 0.771], [11.915, 1.924, 6.055], [5.281, 2.58, 2.889], [5.943, 12.948, 12.579], [9.249, 7.177, 7.151], [7.233, 1.722, 11.751], [12.287, 5.602, 5.817], [7.521, 9.532, 4.016], [2.681, 0.994, 11.163], [6.09, 3.54, 4.86]], "Te": [[5.138, 4.738, 9.688], [11.479, 10.296, 10.815], [10.067, 12.773, 0.493], [4.061, 0.465, 3.651], [5.736, 12.035, 6.746], [1.767, 9.475, 5.107], [8.072, 5.572, 12.856], [10.679, 0.346, 7.574], [2.244, 9.31, 8.874]]}}, "run_times": ["a learned potential's quench at 0.5 K/ps in LAMMPS, 4 melts to a run, 4 runs (400 atoms): 5,866 to 6,718 s each on 4 vCPUs (AMD EPYC).", "a learned potential's quench of 6 small cells in LAMMPS (77 atoms): 241 s on 4 vCPUs (AMD EPYC).", "r²SCAN-D3 relaxation, 6 runs (77 to 83 atoms): 53 to 199 s each on 16 vCPUs (AMD EPYC).", "r²SCAN-D3 single point, 6 runs (77 to 83 atoms): 8 to 15 s each on 16 vCPUs (AMD EPYC, Intel Xeon).", "HSE06 single point, 6 runs (77 to 83 atoms): 25 to 82 s each on 16 vCPUs (AMD EPYC, Intel Xeon)."]}